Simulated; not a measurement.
{"formula": "MnUTe3", "space_group": "Cmcm", "property": "orbital make-up of the electronic states", "method": {"name": "r²SCAN+rVV10, with Löwdin's projections of the states", "program": "our DFT code", "known_error": "In our tests on 61 crystals, our DFT code and VASP agreed within 0.05 eV on a centre and 1 point on a share nine times in ten, but another choice of orbitals often changes a share by 10 to 60% of itself, and typically moves a centre by 0.1 eV, or by 0.3 for an early metal's d and 0.7 for a metal's p."}, "notes": ["Our DFT code projects the states on free atoms' orbitals, made orthogonal by Löwdin's method, and our own script averages over energy, so counts and shares are approximate.", "A shell's centre is the mean energy of the middle 80% of its filled states, over all its element's atoms, and its marks are the means around their 10% and 90% points. Its count includes its share of the bonds, so a formally empty shell has one too.", "Energies are from the Fermi level, and states are counted down to −12 eV, or −17 for U 6d, Te 5s and Te 5p. A shell may have gaps between its marks, so its centre is a mean and needn't be a level. Weight in a distant band can pull a mark far out, and the centre too.", "In reality the 5f states of U are much changed by spin–orbit coupling and by correlation, which are left out, so their figures are only a rough guide.", "Densities of states are of both spins, and are converged to about 5%, except beside narrow peaks and in dips. Those at the Fermi level are averaged over about 0.1 eV, so beside a steep edge they take in its tail.", "The rest of the states lies in shells that aren't named, such as most elements' outer s, or in no orbital, as between the atoms. Most metals' empty p shells aren't projected on, so their neighbours' counts and shares take in part of that weight.", "The d shell of U is wide enough to take in part of the neighbours' states, so its weight in the filled states and at the Fermi level can be too high.", "These states are calculated without spin–orbit coupling, which would split Te 5p.", "The remaining notes are on the crystal's structure and ground state.", "A partly filled 5f shell has several states in r²SCAN, and a calculation can end in one that is up to 0.1 eV per atom above the lowest, with another gap and another ranking of the magnetic orders. In our tests, r²SCAN's volumes for metals with moments on uranium ran from 4% too small to 7% too large.", "DFT can miss strong correlation in the 5f bands of uranium, so the real states at the Fermi level may be quite different.", "r²SCAN+rVV10 can give a metal moments that are too large, or that the real one lacks, and can choose the wrong order."], "caution": "The crystal's structure or ground state is in some doubt; see the notes after the results.", "structure": {"cell": {"a": 4.159, "b": 13.37, "c": 10.127}, "sites": [["Mn", "4a", 0, 0, 0], ["U", "4c", 0, 0.2452, 0.25], ["Te", "4c", 0, 0.9183, 0.25], ["Te", "8f", 0, 0.3559, 0.554]], "relaxed_in": "r²SCAN+rVV10", "starting_structure": "a guess, made by putting other elements into another crystal's structure, and relaxing or resizing it with learned potentials"}, "values": {"filled_shells": {"Mn 3d": {"electrons_per_atom": 5.4, "centre_eV": -3.55, "lower_mark_eV": -4.5, "upper_mark_eV": -1.7}, "U 6d": {"electrons_per_atom": 2.4, "centre_eV": null, "lower_mark_eV": null, "upper_mark_eV": -1.0}, "U 5f": {"electrons_per_atom": 3.0, "centre_eV": -0.71, "lower_mark_eV": -2.0, "upper_mark_eV": -0.2}, "Te 5s": {"electrons_per_atom": 1.7, "centre_eV": -11.13, "lower_mark_eV": -11.8, "upper_mark_eV": -9.2}, "Te 5p": {"electrons_per_atom": 4.5, "centre_eV": -2.77, "lower_mark_eV": -4.7, "upper_mark_eV": -0.9}}, "states_at_the_fermi_level_per_eV_per_atom": 0.48, "mean_states_per_eV_per_atom_in_ranges_from_the_fermi_level": {"−1.5 to 0 eV": 0.84, "−0.3 to 0 eV": 0.57, "0 to 0.3 eV": 0.44, "0 to 1.5 eV": 0.69}, "shares_at_the_fermi_level_percent": {"U 5f": 65, "Te 5p": 23, "U 6d": 6, "Mn 3d": 3, "Te 5s": 1, "the rest": 2}, "states_at_the_fermi_level_per_eV_per_atom_of_its_element": {"Mn 3d": 0.083, "U 6d": 0.13, "U 5f": 1.56, "Te 5s": 0.007, "Te 5p": 0.19}}, "ground_state": {"method": "r²SCAN+rVV10", "program": "our DFT code", "energy_above_hull_meV_per_atom": 24, "magnetic_order": "ferromagnetic"}, "notes_on_the_results": {"notes": ["Part of U 6d lies far down, among the s bands, which pull its lower mark down to −11.0 eV, and can pull its centre too, which comes out at −3.69 eV, so neither is given as a value.", "Within 1.5 eV of the Fermi level the density of states, per eV and atom and averaged over about 0.1 eV, is highest (1.81) at the upper end of that range. Within 1.5 eV of the Fermi level it is lowest (0.13) at +0.60 eV.", "The remaining notes are on the crystal's structure and ground state.", "The ground state's moments on uranium are the spins alone, without the orbital moments that spin–orbit coupling brings. The real moments on uranium, and their order, may be quite different, and in many such metals they vanish."]}, "run_times": {"this_property": ["Our DFT code, r²SCAN+rVV10 single point with density of states (10 atoms, 324 k-points, 2,023-point k-mesh for the density of states, spin-polarised): 4.5 min on 16 vCPUs (Intel Xeon)."]}}